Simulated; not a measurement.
{"formula": "Sb2OTe2", "space_group": "C2/m", "property": "Seebeck coefficient against doping and temperature", "of": {"carriers": "holes"}, "method": {"name": "Boltzmann equation at a constant relaxation time, on HSE06's bands with spin–orbit coupling, as our own script fitted them to its levels and r²SCAN's", "program": "The DFT code and BoltzTraP2 26.3.1", "known_error": "In our tests on 16 doped crystals with gaps under 1 eV in r²SCAN, it missed 66 measured coefficients by 20 μV/K in the median, and nine in ten by under 70. Our checks add no k-points between the lines that a note describes, so a value can occasionally be off by several times what they show, above all where many bands cross near an edge, as in a supercell."}, "notes": ["The undoped values hang on the gap, and the coefficient above all on the assumption that electrons and holes have the same relaxation time. At 300 K they hold only for a perfect crystal, since a real one's defects can outnumber so few carriers.", "Each mass is that of one parabolic band with as many holes and the same conductivity or Seebeck coefficient. Those are of the holes alone, and count the undoped crystal's own among them.", "While one sign of carrier conducts, the coefficient depends on how the relaxation time changes with energy, and not on its length. The second set of values has scattering in proportion to the density of states, which in doped crystals missed measurements by more, nearly always falling short, and sometimes had the wrong sign.", "The highest power factor is sought among the dopings of 10¹⁷ to 10²¹ per cm³ that give the coefficient the carriers' own sign, and leave the Fermi level within 0.5 eV of the gap.", "Doping only moves the Fermi level in the static crystal's bands, which is crude at 10²¹ per cm³. Phonon drag and polarons are left out, and whether the crystal can be so doped or so heated isn't calculated.", "The remaining notes are on the crystal's structure and ground state.", "The ground state's two gaps alone don't show whether spin–orbit coupling has inverted the bands.", "Without spin–orbit coupling, a narrow gap in r²SCAN+rVV10 of a compound of Sb, Te, Hg or Tl can be too wide as well as too narrow."], "caution": "Some of these results are doubtful; see the notes after them.", "structure": {"cell": {"a": 12.039, "b": 4.227, "c": 11.207, "beta": 103.61}, "sites": [["Sb", "4i", 0.1138, 0, 0.3781], ["Sb", "4i", 0.2087, 0, 0.8801], ["O", "4i", 0.2591, 0, 0.0641], ["Te", "4i", 0.351, 0, 0.4078], ["Te", "4i", 0.4268, 0, 0.8213]], "relaxed_in": "r²SCAN+rVV10", "starting_structure": "a guess, made by putting other elements into another crystal's structure, and relaxing or resizing it with learned potentials"}, "values": {"net_doping_per_cm3": [1e+18, 1e+19, 1e+20, 1e+21], "seebeck_coefficient_microvolt_per_K": {"300 K": [553, 365, 188, 43], "600 K": [-116, 217, 253, 77], "900 K": [-125, -75, 209, 105]}, "seebeck_coefficient_with_scattering_by_density_of_states_microvolt_per_K": {"300 K": [445, 260, 115, 15], "600 K": [-264, 30, 194, 44], "900 K": [-257, -237, 60, 66]}, "seebeck_coefficient_by_axis_microvolt_per_K": {"best conducting": {"300 K": [577, 382, 198, 31], "600 K": [-398, 361, 252, 59], "900 K": [-312, -302, 261, 82]}, "second": {"300 K": [536, 343, 174, 59], "600 K": [390, 385, 263, 98], "900 K": [331, 308, 291, 131]}, "third": {"300 K": [344, 297, 130, 120], "600 K": [247, -402, 142, 168], "900 K": [178, 224, -296, 177]}}, "conductivity_over_relaxation_time_1e18_per_ohm_m_s": {"300 K": [0.051, 0.51, 4.6, 35], "600 K": [0.53, 0.61, 4.0, 31], "900 K": [2.8, 2.6, 4.0, 27]}, "conductivity_over_relaxation_time_by_axis_1e18_per_ohm_m_s": {"best conducting": {"300 K": [0.091, 0.91, 8.9, 64], "600 K": [0.98, 0.95, 7.6, 55], "900 K": [5.6, 4.7, 6.7, 46]}, "second": {"300 K": [0.058, 0.56, 4.7, 37], "600 K": [0.35, 0.51, 4.1, 36], "900 K": [1.4, 1.7, 4.0, 33]}, "third": {"300 K": [0.0053, 0.045, 0.31, 1.8], "600 K": [0.27, 0.36, 0.27, 2.5], "900 K": [1.3, 1.4, 1.3, 2.9]}}, "undoped_seebeck_coefficient_microvolt_per_K": {"300 K": -243, "600 K": -158, "900 K": -130}, "undoped_seebeck_coefficient_with_scattering_by_density_of_states_microvolt_per_K": {"300 K": -312, "600 K": -288, "900 K": -258}, "undoped_seebeck_coefficient_by_axis_microvolt_per_K": {"best conducting": {"300 K": -694, "600 K": -410, "900 K": -312}, "second": {"300 K": 608, "600 K": 402, "900 K": 333}, "third": {"300 K": 341, "600 K": 207, "900 K": 172}}, "undoped_conductivity_over_relaxation_time_1e18_per_ohm_m_s": {"300 K": 0.0069, "600 K": 0.55, "900 K": 2.8}, "undoped_conductivity_over_relaxation_time_by_axis_1e18_per_ohm_m_s": {"best conducting": {"300 K": 0.013, "600 K": 1.1, "900 K": 5.7}, "second": {"300 K": 0.0042, "600 K": 0.32, "900 K": 1.4}, "third": {"300 K": 0.0036, "600 K": 0.26, "900 K": 1.3}}, "undoped_carriers_of_each_sign_per_cm3": {"300 K": 4.5e+16, "600 K": 4.1e+18, "900 K": 2.2e+19}, "fermi_level_below_the_valence_band_top_eV": {"300 K": [-0.09, -0.03, 0.04, 0.19], "600 K": [-0.18, -0.13, -0.01, 0.18], "900 K": [-0.2, -0.18, -0.08, 0.16]}, "conductivity_mass_in_electron_masses": {"300 K": [0.55, 0.56, 0.61, 0.82], "600 K": [0.69, 0.69, 0.71, 0.91], "900 K": [0.81, 0.81, 0.83, 1.0]}, "seebeck_mass_in_electron_masses": {"300 K": [1.7, 1.7, 1.9, 1.4], "600 K": [1.7, 1.7, 1.7, 1.3], "900 K": [1.5, 1.5, 1.5, 1.3]}, "highest_power_factor_over_relaxation_time_1e10_W_per_m_K2_s": {"300 K": 17, "600 K": 31, "900 K": 38}, "doping_at_that_power_factor_per_cm3": {"300 K": 2e+20, "600 K": 3e+20, "900 K": 4e+20}, "seebeck_coefficient_at_that_power_factor_microvolt_per_K": {"300 K": 155, "600 K": 172, "900 K": 165}, "gap_of_these_bands_eV": 0.35}, "ground_state": {"method": "r²SCAN+rVV10", "program": "dft", "energy_above_hull_meV_per_atom": 50, "magnetic_order": "none"}, "notes_on_the_results": {"notes": ["The bands are r²SCAN's, corrected by a fit to HSE06's own levels at 37 k-points. Near the edges the fit misses a point that is left out of it by about 4 meV, on average.", "The bands have a gap of 0.35 eV, against a gap of 0.18 eV in r²SCAN with spin–orbit coupling. HSE06 was made self-consistent on a thin k-mesh, which can widen a narrow gap by about 0.05 eV.", "Within 0.3 eV of their top, the valence bands have maxima at a point near k = (1, 0.1, 0) (2 valleys), at a point near k = (0.89, 0.22, −0.44) (2 valleys, 0.17 eV lower) and at the zone-boundary point k = (1, 0, 0) (one valley, 0.29 eV lower). Here k is in the reciprocal axes of the conventional cell. Valleys with a barrier of under 15 meV between them count as one. Where two bands cross, the interpolation can make the crossing look like a valley.", "The sums count the calculated bands' states within 1.2 eV of the band edges, with BoltzTraP2's limit on the Fermi function's argument (fd._FD_XMAX) set to 60. For the second set, our script finds the mean squared velocity at each energy in bins of 0.005 meV, on up to eight randomly shifted k-meshes.", "BoltzTraP2 interpolated the bands from 1,720 k-points that symmetry leaves distinct, and misses further points near the edges by about 1 meV. The crystal's lattice planes lie up to 10.9 Å apart, so each k-point near a band edge was put on a line of 16 across the zone, at right angles to those planes. As a check, the sums were repeated with lines of half as many, and with a Fourier series that is smoother from one line to the next, each time with other random shifts. That changes the given tables of Seebeck coefficients and conductivities by 3% or less, with a coefficient's size taken as at least 86 μV/K and at most 500.", "The undoped crystal's own electrons and holes change the coefficient by 10 μV/K or more up to 10¹⁹ per cm³ at 600 K and up to 10²⁰ at 900 K, and the second set's often at heavier doping and lower temperature too. Those values, of which some even have their sign reversed, hang on the gap, and on giving electrons and holes the same relaxation time.", "The values without an axis are for grains of all orientations side by side. In so low a symmetry the axes are the conductivity's principal ones, which are found anew at each doping and temperature. It can conduct under 5% as well along the third as it does at best, so the coefficient there is of little use, and a few carriers of the other sign can set it."]}, "run_times": {"this_property": ["r²SCAN single point, 2 runs (10 atoms): 10 s (36 k-points) and 22 s (150 k-points) on 4 vCPUs (AMD EPYC).", "r²SCAN single point with band energies, 2 runs (10 atoms, 96 k-points): 9 s (bands at 51 k-points) and 17 s (bands at 159 k-points) on 16 vCPUs (AMD EPYC).", "r²SCAN+SOC single point with band energies, 13 runs (10 atoms, 80 k-points): from 19 s (bands at 4 k-points) to 67 s (bands at 85 k-points) on 16 vCPUs (Intel Xeon), summing to 8.9 min.", "Gaussian-process model of a hybrid's correction to the bands, 3 runs: 3 to 5 s each on 4 vCPUs (Intel Xeon), summing to 12 s.", "HSE06+SOC single point with band energies, 2 runs (10 atoms, 16 k-points, light settings): 2.0 min (bands at 12 k-points) and 3.3 min (bands at 18 k-points) on 16 vCPUs (Intel Xeon).", "r²SCAN+SOC single point with band energies, 9 runs (10 atoms, 80 k-points): from 49 s (bands at 111 k-points) to 3.9 min (bands at 112 k-points) on 16 vCPUs (Intel Xeon), summing to 19 min.", "BoltzTraP2, band interpolation and Boltzmann transport, 3 runs (10 atoms, 7 bands): from 47 s (1,116 irreducible k-points) to 73 s (1,720 irreducible k-points) on 4 vCPUs (AMD EPYC), summing to 2.8 min.", "BoltzTraP2, band interpolation and search for valleys (10 atoms, 7 bands, 721 irreducible k-points): 33 s on 4 vCPUs (AMD EPYC).", "Together these used 9.3 vCPU-hours."]}}